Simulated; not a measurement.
{"property": "nucleation of a metal on a surface: a small cluster, flat against heaped", "metal": "Ni", "atoms": 5, "substrate": "α-cristobalite SiO₂(101) with 4.9 single silanols per nm²", "series": ["Ni clusters on α-cristobalite SiO₂(101) with 4.9 single silanols per nm², by the number of atoms", "Clusters of 5 atoms on α-cristobalite SiO₂(101) with 4.9 single silanols per nm², by the metal", "Clusters of 5 Ni atoms, by the substrate"], "slab": "The slab was cut from the bulk crystal, with two sheets of tetrahedra. Its lowest layers are held at the bulk's places, and their cut bonds are capped with H. Its top was annealed with the learned potential PET-MAD-S 1.6, and r²SCAN+rVV10 then chose among several forms. Its cell has 112 atoms.", "method": "Plane-wave PAW DFT, with a dipole correction, a 2×2 k-mesh and 0.03 eV of Gaussian smearing, from which the energies are extrapolated to none. r²SCAN+rVV10 (cutoff 570 eV) chose the structures. PBEsol (510 eV) and rev-vdW-DF2 (510 eV) relaxed those again wherever they give a value, with no wider search. All are on r²SCAN+rVV10's lattice. In the DFT code each final energy had a search for lower electronic states with collinear spins, which doesn't try every magnetic order. There is no spin–orbit, zero-point or thermal term, and no vibrations were calculated. The free atom is in each method's lowest state, which needn't be the real atom's.", "search": "The learned potentials PET-MAD-S v1.6.0 and PET-OMat-S v1.0.0 (with D3) and a third one relaxed 470 random, grown and altered starts, and any that split or came within 4.3 Å of its periodic image was dropped. r²SCAN+rVV10 at 450 eV on a 1×1 k-mesh shifted off Γ began to relax 23 of their low structures, and went on with 8, of which 5 had the full settings. A potential also chose some of the relaxations' steps, but every structure here ends on DFT's own forces (at most 0.06 eV/Å, or 0.08 in the other relaxed methods).", "definitions": "A cluster is heaped if an atom sits on top of others, or stands over 1.2 Å above one and clearly further from the slab, so an upright one counts. Any other is called flat, and can be tilted, puckered or even three-dimensional. Either may be a saddle. One under which a bond of the slab has parted counts apart, as reacted. Reactions, alloying and defects weren't searched for. But for their difference, the energies are of the lower of flat and heaped, and a positive binding is a gain.", "known_errors": "This method missed our own marks against measurements. In r²SCAN+rVV10, dimers' binding on metals had a median error of 47% (0.09 eV; always guessing the measured median gives 34%), too strong in 6 of 14, with the right sign in 10 of 11 changes over 0.1 eV. Lone atoms' binding, nearly all on metals, had a median error of 26% (0.53 eV; always guessing the measured median gives 15%), too strong in 21 of 26, with the right sign in 48 of 62 changes over 0.1 eV. Whether the flat cluster of six is the lower gave the observed wetting in 50 of 59 pairs, and wrongly said 'wets' in 9 and 'does not wet' in 0, while guessing that metals alone are wetted gets 50. No nitride, silica or passivated face was among these. A search of twice the effort from another seed, on 25 random pairs of this sort, ended over 0.1 eV lower for 8 of 129 structures and as much higher for 1 (by at most 1.2 eV, or 11% of that one's binding against free atoms). It found 6 forms that the first hadn't, and missed 3. With a denser mesh (and a metal one layer thicker) or a wider sheet, the binding per atom of 12 clusters of four against free atoms moved by at most 0.09 eV (2%). Heaped less flat moved by at most 0.11 eV (10% of its mean size), but for one case whose new search missed the lowest heap, by 2.0 eV.", "doubts": ["Some of these results are doubtful; see the notes after them."], "energies_eV": {"heaped less flat, for the whole cluster (positive if flat is lower)": {"r²SCAN+rVV10": -0.96}, "binding per atom, against lone adatoms": {"r²SCAN+rVV10": 1.41, "PBEsol": 1.09, "rev-vdW-DF2": 1.22}, "binding of the last atom, against a lone adatom": {"r²SCAN+rVV10": 2.2, "PBEsol": 1.63, "rev-vdW-DF2": 1.79}, "energy per atom over the bulk metal": {"r²SCAN+rVV10": 2.25, "PBEsol": 2.34, "rev-vdW-DF2": 2.15}, "binding per atom, against free atoms": {"r²SCAN+rVV10": 2.6, "PBEsol": 3.12, "rev-vdW-DF2": 2.72}, "binding against two clusters, of 3 and 2 atoms": {"r²SCAN+rVV10": 2.84, "PBEsol": 2.89, "rev-vdW-DF2": 2.54}}, "agreement_on_the_sign": {"binding per atom, against lone adatoms": "all 3 methods agree"}, "changes_of_form": ["In PBEsol the flat cluster became heaped.", "In rev-vdW-DF2 the flat cluster became heaped."], "reacted_over_the_lowest_intact_in_r²SCAN+rVV10_eV": -0.15, "structures_in_r²SCAN+rVV10": {"surface_cell_ang": [[12.86, 0.0], [-2.05, 12.69]], "flat": {"shape": "planar", "raised_atoms": 0, "distances_between_neighbours_ang": [2.22, 2.24, 2.25, 2.25, 2.26, 2.28, 2.45], "each_atom's_nearest_in_the_slab_ang": ["O 2.10", "O 3.78", "O 2.03", "O 3.28", "O 2.02"], "heights_over_the_clean_slab's_highest_atom_but_H_ang": [1.47, 1.73, 1.19, 1.83, 1.39], "largest_move_of_a_slab_atom_but_H_ang": 0.41, "bader_charge_e": 0.07, "atoms'_Hirshfeld_moments_muB": [1.2, 1.2, 1.1, 1.5, 0.9], "moment_of_the_cell_muB": 6.0, "highest_filled_and_lowest_empty_level_on_the_mesh_from_the_vacuum_eV": [-3.66, -2.99], "binding_within_the_cluster_lifted_off_and_frozen_eV": 10.23, "binding_of_that_frozen_cluster_to_the_slab_eV": 1.79, "distance_to_its_periodic_image_ang": 8.9, "atoms_from_its_middle_ang": ["Ni -1.53 -0.69 -0.05", "Ni 0.70 -0.27 0.21", "Ni 1.52 1.74 -0.33", "Ni -0.63 1.56 0.30", "Ni -0.06 -2.35 -0.14"], "nearest_slab_atoms_ang": ["O 0.75 -3.65 -1.46", "O 2.56 2.61 -1.84", "O -3.09 -0.26 -1.39", "H 2.50 3.58 -1.80", "H -2.19 -3.30 -1.42", "H 0.67 -4.62 -1.48", "H -4.00 -0.54 -1.22", "Si 0.98 -2.87 -2.90", "Si 2.48 1.87 -3.32", "O -0.33 -2.02 -3.30", "Si -2.80 0.33 -2.89", "O -1.51 1.29 -2.84"]}, "heaped": {"shape": "three-dimensional", "raised_atoms": 2, "distances_between_neighbours_ang": [2.22, 2.25, 2.27, 2.28, 2.31, 2.31, 2.33, 2.35, 2.36], "each_atom's_nearest_in_the_slab_ang": ["O 2.01", "O 2.01", "H 3.75", "H 2.78", "O 2.04"], "heights_over_the_clean_slab's_highest_atom_but_H_ang": [0.99, 0.99, 2.62, 1.86, 0.56], "largest_move_of_a_slab_atom_but_H_ang": 0.38, "bader_charge_e": 0.1, "atoms'_Hirshfeld_moments_muB": [0.7, 0.8, 0.6, 1.2, 0.7], "moment_of_the_cell_muB": 4.0, "highest_filled_and_lowest_empty_level_on_the_mesh_from_the_vacuum_eV": [-3.66, -2.84], "binding_within_the_cluster_lifted_off_and_frozen_eV": 10.64, "binding_of_that_frozen_cluster_to_the_slab_eV": 2.35, "distance_to_its_periodic_image_ang": 9.1, "atoms_from_its_middle_ang": ["Ni -0.37 1.85 -0.41", "Ni 1.25 0.17 -0.41", "Ni -0.32 0.21 1.21", "Ni 0.35 -1.84 0.45", "Ni -0.91 -0.40 -0.84"], "nearest_slab_atoms_ang": ["O 2.78 0.08 -1.70", "O -0.99 3.24 -1.72", "O -1.51 -0.88 -2.74", "H -2.10 -2.47 -0.70", "H 1.86 2.98 -1.07", "H 3.69 0.20 -1.39", "H -1.02 4.19 -1.51", "Si -0.43 -0.17 -3.74", "O -2.90 -2.56 -1.27", "Si -2.76 -1.96 -2.76", "Si -1.23 2.71 -3.27", "O -0.31 1.42 -3.52", "Si 2.57 -0.49 -3.23", "O 1.03 -0.83 -3.52"]}, "reacted": {"shape": "three-dimensional", "distances_between_neighbours_ang": [2.23, 2.24, 2.24, 2.27, 2.29, 2.29, 2.32, 3.19], "each_atom's_nearest_in_the_slab_ang": ["H 1.53, O 1.87", "O 2.11, O 2.18", "H 1.82, O 2.33", "O 2.23", "O 2.18"], "heights_over_the_clean_slab's_highest_atom_but_H_ang": [1.07, 0.25, 1.03, 1.23, -0.17], "slab_bonds_parted": {"H–O": 1}, "largest_move_of_a_slab_atom_but_H_ang": 0.89, "bader_charge_e": 1.16, "atoms'_Hirshfeld_moments_muB": [0.7, 0.9, 0.8, 0.8, 0.8], "moment_of_the_cell_muB": 4.0, "highest_filled_and_lowest_empty_level_on_the_mesh_from_the_vacuum_eV": [-3.72, -3.03], "distance_to_its_periodic_image_ang": 8.9, "atoms_from_its_middle_ang": ["Ni 2.25 0.45 0.39", "Ni 0.81 -1.06 -0.43", "Ni 0.02 0.94 0.34", "Ni -1.24 -0.99 0.55", "Ni -1.84 0.66 -0.85"], "nearest_slab_atoms_ang": ["H 1.48 1.35 1.35", "O 2.91 -0.75 -0.89", "O -0.22 -1.71 -2.14", "O -1.69 1.89 -2.64", "O -1.83 -2.88 -0.47", "O 0.28 2.83 -1.00", "H 3.44 2.64 -0.12", "H 1.23 2.97 -0.78", "O -4.10 1.64 -1.93", "Si 0.61 -0.77 -3.19", "Si -0.08 2.16 -2.45", "H -2.53 -3.51 -0.24", "O -2.95 -1.52 -2.51", "Si -1.69 -2.43 -2.04", "O 0.70 0.80 -2.83", "Si -3.18 2.50 -2.94", "O 2.09 -1.36 -3.33", "O 3.07 3.42 -0.56", "Si 3.39 -1.04 -2.38"]}}, "lone_adatom": {"binding_against_the_free_atom_eV": {"r²SCAN+rVV10": 1.18, "PBEsol": 2.03, "rev-vdW-DF2": 1.5}, "in_r²SCAN+rVV10": {"each_atom's_nearest_in_the_slab_ang": ["O 1.86, O 1.88"], "heights_over_the_clean_slab's_highest_atom_but_H_ang": [-0.07], "largest_move_of_a_slab_atom_but_H_ang": 0.3, "bader_charge_e": 0.11, "atoms'_Hirshfeld_moments_muB": [0.0], "moment_of_the_cell_muB": 0.0, "highest_filled_and_lowest_empty_level_on_the_mesh_from_the_vacuum_eV": [-3.09, -1.61]}}, "free_atom's_unpaired_electrons": {"r²SCAN+rVV10": 2.0, "PBEsol": 2.0, "rev-vdW-DF2": 2.0, "HSE06+D3(BJ)": 2.0}, "bulk_metal_cohesive_energy_eV": {"r²SCAN+rVV10": 4.85, "PBEsol": 5.46, "rev-vdW-DF2": 4.88}, "clean_slab_in_r²SCAN+rVV10": {"band_edges_from_the_vacuum_on_a_2x2_mesh_through_Gamma_eV": [-8.31, -1.59]}, "other_runs": "Those of the lone adatom, the clean slab and the other references are in this pair's record of two atoms, and each smaller cluster's in its own.", "notes_on_the_results": {"doubts": ["Under the heaped cluster of 4, a slab atom over 4.5 Å away moved by 1.6 Å, so its energy may include a change of the surface itself.", "Under the flat cluster, a slab atom over 4.5 Å away moved by 1.4 Å, so its energy may include a change of the surface itself.", "With 2, 3, 4 and 5 Ni a reacted structure lies lower in r²SCAN+rVV10, so the intact ones that the energies use are only metastable.", "The program questioned the state or energy of the flat cluster of 4 in HSE06+D3(BJ) (dispersion_reference_change), the heaped cluster of 4 in HSE06+D3(BJ) (dispersion_reference_change), the heaped cluster in PBEsol (unconfirmed_state) and the free atom in rev-vdW-DF2 (unconfirmed_state)."]}, "run_times": ["relaxations with a learned potential, and not DFT, 4 runs (117 atoms): 1 to 38 s each on one shared H100.", "search for a cluster's structures on the learned potential PET-MAD-S v1.6.0 (117 atoms): 954 s on 8 vCPUs (Intel Xeon).", "search for a cluster's structures on the learned potential PET-OMat-S v1.0.0 (117 atoms): 821 s on 8 vCPUs (Intel Xeon).", "r²SCAN+rVV10 points of a first look at a cluster, in the DFT code, 7 runs (117 atoms): 130 to 864 s each on 8 vCPUs (AMD EPYC, Intel Xeon).", "r²SCAN+rVV10 points of a first look at a cluster (first steps chosen on PET-OMat-S v1.0.0, corrected to them), in the DFT code, 10 runs (117 atoms): 144 to 964 s each on 8 vCPUs (AMD EPYC, Intel Xeon).", "r²SCAN+rVV10 points of a first look at a cluster (first steps chosen on PET-MAD-S v1.6.0, corrected to them), in the DFT code, 6 runs (117 atoms): 148 to 737 s each on 8 vCPUs (AMD EPYC, Intel Xeon).", "r²SCAN+rVV10 points that relax a cluster, in the DFT code, 4 runs (117 atoms): 148 to 438 s each on 8 vCPUs (AMD EPYC, Intel Xeon).", "r²SCAN+rVV10 points that relax a cluster (first steps chosen on PET-OMat-S v1.0.0, corrected to them), in the DFT code, 2 runs (117 atoms): 414 to 889 s each on 8 vCPUs (AMD EPYC).", "r²SCAN+rVV10 points that relax a cluster (first steps chosen on PET-MAD-S v1.6.0, corrected to them), in the DFT code, 2 runs (117 atoms): 358 to 2,853 s each on 8 vCPUs (Intel Xeon).", "r²SCAN+rVV10 points that relax a cluster, with the search for lower states (first steps chosen on PET-OMat-S v1.0.0, corrected to them), in the DFT code (117 atoms): 969 s on 16 vCPUs (AMD EPYC).", "r²SCAN+rVV10 points that relax a cluster, with the search for lower states, in the DFT code, 3 runs (117 atoms): 749 to 1,613 s each on 16 vCPUs (AMD EPYC, Intel Xeon).", "r²SCAN+rVV10 points that relax a cluster, with the search for lower states (first steps chosen on PET-MAD-S v1.6.0, corrected to them), in the DFT code (117 atoms): 572 s on 16 vCPUs (AMD EPYC).", "PBEsol points that relax a cluster, with the search for lower states (first steps chosen on PET-OMat-S v1.0.0, corrected to them), in the DFT code (117 atoms): 730 s on 16 vCPUs (AMD EPYC).", "rev-vdW-DF2 points that relax a cluster, with the search for lower states (first steps chosen on PET-OMat-S v1.0.0, corrected to them), in the DFT code (117 atoms): 885 s on 16 vCPUs (AMD EPYC).", "r²SCAN+rVV10 single points of a cluster lifted off its slab, with the search for lower states, in the DFT code, 2 runs (5 atoms): 560 to 1,624 s each on 8 vCPUs (AMD EPYC 9755).", "PBEsol points that relax a cluster, with the search for lower states, in the DFT code (117 atoms): 505 s on 16 vCPUs (Intel Xeon).", "rev-vdW-DF2 points that relax a cluster, with the search for lower states, in the DFT code (117 atoms): 466 s on 16 vCPUs (AMD EPYC)."]}